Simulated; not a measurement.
{"formula": "Sr3Sn2", "space_group": "P4_32_12", "property": "effective masses", "method": {"name": "r²SCAN without spin–orbit coupling or phonons, as the bare bands' conductivity masses, averaged over each edge's carriers at 300 K", "program": "The DFT code and BoltzTraP2 26.3.1", "known_error": "In our tests against HSE06 with spin–orbit coupling, r²SCAN's mean masses were 8% off for the electrons of 12 semiconductors and 13% off for the holes of nine, which were mostly too light."}, "notes": ["A carrier's mass is the harmonic mean over directions.", "The distance to the next band is the least at one k-point, among the states within 0.1 eV of the edge.", "Spin–orbit coupling on its heavy atoms can change the masses markedly.", "Coordinates of k are in the reciprocal axes of the conventional cell."], "values": {"electron_mass_mₑ": 0.53, "electron_masses_by_direction_mₑ": {"in the ab plane": 0.5, "along c": 0.59}, "electron_density_of_states_mass_mₑ": 1.2, "effective_density_of_conduction_states_at_300_K_per_cm3": 3.3e+19, "conduction_bottom_at": "near k = (0.17, 0, 0)", "distance_to_the_next_conduction_band_eV": 0.19, "hole_mass_mₑ": 1.2, "hole_masses_by_direction_mₑ": {"in the ab plane": 1.1, "along c": 1.5}, "hole_density_of_states_mass_mₑ": 3.3, "effective_density_of_valence_states_at_300_K_per_cm3": 1.5e+20, "valence_top_at": "near k = (0.33, 0.33, 0)", "distance_to_the_next_valence_band_eV": 0.0}, "structure": {"cell": {"a": 6.43, "c": 17.091}, "sites": [["Sr", "4a", 0.1727, 0.1727, 0], ["Sr", "8b", 0.0903, 0.3449, 0.3879], ["Sn", "8b", 0.0915, 0.179, 0.7995]], "relaxed_in": "r²SCAN", "starting_structure": "a guess, made by putting other elements into another crystal's structure, and relaxing or resizing it with learned potentials"}, "ground_state": {"method": "r²SCAN", "program": "dft", "energy_above_hull_meV_per_atom": 28, "magnetic_order": "none"}, "notes_on_the_results": {"notes": ["The remaining notes are on the crystal's structure and ground state.", "At its size, the gap in r²SCAN is typically 20 to 40% too narrow, by our tests, and can be under half the real one."]}, "run_times": {"this_property": ["r²SCAN single point with band energies, 6 runs (20 atoms, 32 k-points): from 11 s (bands at 18 k-points) to 90 s (bands at 320 k-points) on 16 vCPUs (AMD EPYC), summing to 5.0 min.", "r²SCAN single point with band energies (20 atoms, 32 k-points, bands at 2 k-points): 24 s on 4 vCPUs (Intel Xeon).", "BoltzTraP2, band interpolation and Boltzmann transport (20 atoms, 10 bands, 533 irreducible k-points): 7 s on 4 vCPUs (AMD EPYC).", "Together these used 82 vCPU-minutes."]}}